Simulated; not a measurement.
{"material": "Fm-3m K₂SiF₆(111) on Fddd Ag₂SO₄(001)", "family": "junctions of semiconductors and insulators", "design": {"substrate": "Ag2SO4", "film": "K2SiF6", "fit": 1}, "method": "One abrupt interface between two stoichiometric slabs in vacuum, at 0 K, with the film strained to the substrate. Indices are on the axes of each space group's standard setting. Each crystal was relaxed beforehand in r²SCAN+rVV10 in VASP. The learned potential PET-MAD ranked its faces and endings, and with D3 chose the arrangement, and but for magnetic metals and some other magnets set the film's thinning and inner displacements and each slab's far face, which DFT holds as they are. r²SCAN+rVV10 in our DFT code (PAW, 480 eV, dipole correction) relaxed up to 6 Å on each side of the interface, and the same atoms of each slab alone, for up to three pairs of endings. The values are those of the pair with the highest work of separation less the cost of its two cuts, which is the potential's less what the bare slabs gain in DFT. Band edges are those of the unstrained bulk crystals in HSE06, plus any spin–orbit shift from r²SCAN in VASP, lined up by the atoms' potentials in each slab's middle, and followed to the interface along any field there.", "check_against_measurements": {"summary": "The valence offsets were compared with published measurements on 103 pairs, whatever face was measured, and the conduction offsets on 40, many of them derived from measured gaps. They were 0.91 and 0.93 eV off (root mean square). Half of the valence offsets were within 0.38 eV, but 19 missed by over 1 eV, and the worst by 3.9 eV. Sorted afterwards, those with a face that is said to be made neutral by a partly filled plane, or with a warning of a field, did no better than predicting no change, and those with a gap of over 6 eV were about 1.2 eV off. The work and the dipole are unchecked. About a fifth of the library was added after this comparison: most of its magnets, ordered alloys and semimetals, every crystal of over 24 atoms, and those with Pr, Nd or a noble gas.", "properties": {"valence offset": {"bar": "missed, with a mean error in a change of 0.92 eV, against a bar of 0.35 and 1.76 for predicting no change", "least_change_taken_as_resolved": "0.95 eV"}, "conduction offset": {"bar": "missed, with a mean error in a change of 0.70 eV, against a bar of 0.35 and 1.42 for predicting no change", "least_change_taken_as_resolved": "0.95 eV"}}}, "known_limit": "Our DFT code often warns that a k-mesh, which is shifted off Γ, lacks the crystal's symmetry. For 107 bulk crystals with that warning, the HSE06 gaps were within 0.1 eV of VASP's. Its effect on the slabs is untested.", "warnings": ["Nothing tests how far the two crystals would react in time, or whether this interface could be grown. Other faces, endings or oxygen contents can give very different values."], "substrate": {"formula": "Ag2SO4", "space_group": "Fddd", "lattice_lengths_A": [5.774, 10.155, 12.617], "face": "(001)", "cells_in_the_ending": 1, "outer_planes_before_relaxing": "O₂, Ag₂S at 0.9 Å, O₂ at 1.7 Å", "on_the_relaxed_bare_face": "each element's outermost atom lies at a depth of 0.0 Å for O, 0.8 Å for S and 0.9 Å for Ag", "hse06_gap_eV": 3.16, "r2scan_rvv10_gap_without_spin_orbit_coupling_eV": 1.77, "spin_orbit_coupling_included": true, "bare_ionisation_energy_eV": 7.11, "bare_electron_affinity_eV": 3.95}, "film": {"formula": "K2SiF6", "space_group": "Fm-3m", "lattice_lengths_A": [7.905, 7.905, 7.905], "face": "(111)", "cells_in_the_ending": 1, "outer_planes_before_relaxing": "KF₃, Si at 1.1 Å, KF₃ at 2.2 Å", "on_the_relaxed_bare_face": "each element's outermost atom lies at a depth of 0.0 Å for F, 0.0 Å for K and 1.0 Å for Si", "note": "The lattice lengths are the unstrained crystal's, and the bare levels the strained film's.", "hse06_gap_eV": 10.2, "r2scan_rvv10_gap_without_spin_orbit_coupling_eV": 8.76, "spin_orbit_coupling_included": false, "bare_ionisation_energy_eV": 9.74, "bare_electron_affinity_eV": -0.46}, "fit": "1 cell of K₂SiF₆(111) on 1 of Ag₂SO₄(001), with [1-10] along [100], in 29.3 Å² and 78 atoms; the film is strained by +4.9% and +3.3% in the plane and −2.8% along its normal", "values": {"valence_offset_eV": -3.67, "conduction_offset_eV": 3.37, "work_of_separation_J_per_m2": 0.42, "shortest_distance_across_A": 2.68, "interface_dipole_eV": -1.04, "alignment": "straddling (type I), with the lower conduction edge in Ag₂SO₄ and the higher valence edge in Ag₂SO₄"}, "standard_errors": {}, "definitions": {"valence_offset_eV": "The film's valence edge less the substrate's.", "conduction_offset_eV": "The film's conduction edge less the substrate's.", "work_of_separation_J_per_m2": "The energy to part the interface into two relaxed slabs, with the film still strained.", "shortest_distance_across_A": "The shortest distance between an atom of the substrate and one of the film.", "interface_dipole_eV": "How far joining raises the film's levels against the substrate's, from where a common vacuum level puts them."}, "search": ["the learned potential PET-MAD, with D3's dispersion, relaxed 32 placings, and has a work of separation of 0.43 J/m² for this one", "Ag₂SO₄ ends, before relaxing and in one cell of its face, in O₂, Ag₂S at 0.9 Å, O₂ at 1.7 Å", "K₂SiF₆ ends, before relaxing and in one cell of its face, in KF₃, Si at 1.1 Å, KF₃ at 2.2 Å"], "other_endings": [], "bonding": "shortest distance across 2.68 Å (K–O, the film's atom first); contacts within 1.17 times their covalent radii and 0.7 Å of both atoms' shortest: K–O 6.8 per nm² at 2.68–2.73 Å, K–S 3.4 per nm² at 3.26 Å", "structure": {"cell_A": [[5.774, 0.0, 0.0], [-2.887, 5.078, 0.0], [0.0, 0.0, 50.4]], "symbols": "O O Ag Ag S O O O O Ag Ag S O O O O Ag Ag S O O O O Ag Ag S O O O O Ag Ag S O O O O Ag Ag S O O K F F F Si F F F K K F F F Si F F F K K F F F Si F F F K K F F F Si F F F K", "substrate_atoms": 42, "positions_from_the_learned_potential_A": [[2.29, 1.65, 7.58], [0.59, 3.42, 7.58], [-1.37, 4.31, 8.5], [4.27, 0.81, 8.51], [1.44, 2.54, 8.41], [2.32, 3.41, 9.27], [0.58, 1.67, 9.29], [-0.85, 4.21, 10.87], [3.74, 0.87, 10.87], [2.84, 3.27, 11.65], [0.04, 1.81, 11.66], [2.89, 0.0, 11.73], [2.04, 0.87, 12.59], [0.84, 4.21, 12.59], [-0.6, 1.67, 14.02], [3.49, 3.41, 14.02], [1.44, 4.38, 14.88], [1.44, 0.7, 14.88], [4.33, 2.54, 14.88], [-0.6, 3.41, 15.74], [3.49, 1.67, 15.74], [2.04, 4.21, 17.18], [0.84, 0.87, 17.18], [-0.0, 3.24, 18.04], [2.89, 1.84, 18.04], [5.77, 0.0, 18.04], [4.93, 0.87, 18.89], [-2.04, 4.21, 18.89], [2.24, 1.61, 20.41], [0.71, 3.48, 20.38], [-1.4, 4.36, 21.19], [4.42, 0.8, 21.2], [1.48, 2.56, 21.26], [2.42, 3.36, 22.09], [0.57, 1.82, 22.16], [-0.95, 4.39, 23.53], [3.94, 0.75, 23.54], [2.91, 3.34, 24.49], [-0.02, 1.78, 24.69], [2.93, 0.03, 24.37], [2.23, 1.04, 25.21], [0.73, 4.11, 25.23], [2.65, 3.37, 42.77], [0.9, 0.88, 42.82], [4.26, 1.05, 42.81], [-0.15, 3.06, 42.81], [-0.25, 1.66, 41.87], [4.39, 2.44, 40.86], [1.0, 2.27, 40.87], [5.43, 0.28, 40.87], [-0.25, 5.04, 40.76], [-0.24, 1.66, 38.4], [0.86, 4.21, 38.34], [-1.51, 4.49, 38.33], [2.8, 1.33, 38.34], [-0.24, 5.04, 37.36], [1.54, 0.78, 36.37], [3.92, 0.51, 36.38], [-0.4, 3.66, 36.38], [2.64, 3.34, 36.31], [-0.24, 5.04, 33.96], [3.75, 2.52, 33.9], [1.37, 2.79, 33.9], [2.8, 4.72, 33.9], [2.64, 3.34, 32.92], [1.54, 4.17, 31.93], [-1.86, 3.89, 31.94], [2.49, 1.97, 31.94], [-0.25, 1.64, 31.87], [2.66, 3.34, 29.51], [0.9, 0.9, 29.45], [4.29, 0.97, 29.33], [-0.25, 3.01, 29.41], [-0.23, 1.63, 28.4], [4.41, 2.37, 27.38], [1.04, 2.32, 27.53], [5.56, 0.25, 27.42], [-0.25, 4.99, 27.61]], "relaxed_positions_A": [[2.29, 1.65, 7.58], [0.59, 3.42, 7.58], [-1.37, 4.31, 8.5], [4.27, 0.81, 8.51], [1.44, 2.54, 8.41], [2.32, 3.41, 9.27], [0.58, 1.67, 9.29], [-0.85, 4.21, 10.87], [3.74, 0.87, 10.87], [2.84, 3.27, 11.65], [0.04, 1.81, 11.66], [2.89, 0.0, 11.73], [2.04, 0.87, 12.59], [0.84, 4.21, 12.59], [-0.6, 1.67, 14.02], [3.49, 3.41, 14.02], [1.44, 4.38, 14.88], [1.44, 0.7, 14.88], [4.33, 2.54, 14.88], [-0.6, 3.41, 15.74], [3.49, 1.67, 15.74], [2.04, 4.21, 17.18], [0.84, 0.87, 17.18], [0.0, 3.24, 18.04], [2.89, 1.84, 18.04], [5.77, 0.0, 18.04], [4.93, 0.87, 18.89], [-2.04, 4.21, 18.89], [2.25, 1.61, 20.38], [0.7, 3.47, 20.36], [-1.4, 4.39, 21.17], [4.41, 0.74, 21.19], [1.48, 2.56, 21.24], [2.41, 3.37, 22.08], [0.57, 1.8, 22.14], [-0.96, 4.38, 23.5], [3.92, 0.75, 23.51], [2.91, 3.31, 24.46], [-0.02, 1.79, 24.61], [2.92, 0.02, 24.34], [2.21, 1.03, 25.18], [0.73, 4.1, 25.2], [2.64, 3.37, 42.71], [0.9, 0.88, 42.76], [4.26, 1.06, 42.75], [-0.15, 3.06, 42.75], [-0.25, 1.66, 41.81], [4.38, 2.44, 40.8], [1.0, 2.27, 40.82], [5.43, 0.28, 40.81], [-0.25, 5.04, 40.7], [-0.24, 1.66, 38.34], [0.86, 4.21, 38.28], [-1.52, 4.49, 38.28], [2.8, 1.33, 38.28], [-0.25, 5.04, 37.3], [1.53, 0.79, 36.31], [3.91, 0.51, 36.32], [-0.4, 3.66, 36.32], [2.64, 3.34, 36.25], [-0.24, 5.04, 33.9], [3.75, 2.52, 33.84], [1.37, 2.8, 33.84], [2.8, 4.72, 33.84], [2.64, 3.34, 32.86], [1.53, 4.17, 31.88], [-1.86, 3.89, 31.88], [2.48, 1.97, 31.88], [-0.25, 1.64, 31.81], [2.67, 3.34, 29.45], [0.91, 0.9, 29.42], [4.3, 0.98, 29.32], [-0.23, 3.01, 29.39], [-0.22, 1.64, 28.37], [4.41, 2.38, 27.36], [1.05, 2.32, 27.5], [5.56, 0.25, 27.41], [-0.24, 5.0, 27.59]], "largest_force_eV_per_A": 0.039}, "notes_on_the_results": {"warnings": ["Alone, the slab of Ag₂SO₄ carries a field, by which its bare levels were moved 0.12 eV."]}, "run_times": ["structure search with the learned potential PET-MAD and D3 (78 atoms): 222 s on 16 vCPUs (Intel Xeon).", "r²SCAN+rVV10 potentials and edges of a bulk crystal in our DFT code, 2 runs (9 to 14 atoms): 5 to 7 s each on 16 vCPUs (AMD EPYC).", "HSE06 band edges of a bulk crystal in our DFT code, 2 runs (9 to 14 atoms): 10 to 24 s each on 16 vCPUs (AMD EPYC).", "r²SCAN+rVV10 relaxation of a slab in our DFT code, 3 runs (36 to 78 atoms): 46 to 332 s each on 16 vCPUs (AMD EPYC, Intel Xeon).", "r²SCAN+rVV10 single point of a slab in our DFT code, 3 runs (36 to 78 atoms): 20 to 121 s each on 16 vCPUs (Intel Xeon)."]}